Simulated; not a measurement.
{"formula": "RbBeVO4", "space_group": "Pna2_1", "property": "orbital make-up of the electronic states", "method": {"name": "r²SCAN, with Löwdin's projections of the states", "program": "our DFT code", "known_error": "In our tests on 61 crystals, our DFT code and VASP agreed within 0.05 eV on a centre and 1 point on a share nine times in ten, but another choice of orbitals often changes a share by 10 to 60% of itself, and typically moves a centre by 0.1 eV, or by 0.3 for an early metal's d and 0.7 for a metal's p."}, "notes": ["Our DFT code projects the states on free atoms' orbitals, made orthogonal by Löwdin's method, and our own script averages over energy, so counts and shares are approximate.", "A shell's centre is the mean energy of the middle 80% of its filled states, over all its element's atoms, and its marks are the means around their 10% and 90% points. Its count includes its share of the bonds, so a formally empty shell has one too.", "What a shell has below the lowest energy that is counted, as in the 2s bands of N, O and F, is left out, so its count can be short.", "Energies are from the valence-band top, and states are counted down to −12 eV, or −17 for Rb 4p. A shell may have gaps between its marks, so its centre is a mean and needn't be a level. Weight in a distant band can pull a mark far out, and the centre too.", "The shares of the highest filled and the lowest empty state are means over any states that are degenerate with them. Those within 0.3 eV can differ, since a flatter band nearby can outweigh that state.", "The rest of the states lies in shells that aren't named, such as most elements' outer s, or in no orbital, as between the atoms. Most metals' empty p shells aren't projected on, so their neighbours' counts and shares take in part of that weight.", "These states are calculated without spin–orbit coupling, which would split Rb 4p.", "The remaining notes are on the crystal's structure and ground state.", "In a chromate or an alkali metal's vanadate, the gap in r²SCAN can be too wide, as four were by 15 to 23% in our tests."], "caution": "The crystal's structure or ground state is in some doubt; see the notes after the results.", "values": {"filled_shells": {"Rb 4p": {"electrons_per_atom": 6.0, "centre_eV": -8.5, "lower_mark_eV": -8.6, "upper_mark_eV": -8.4}, "V 3d": {"electrons_per_atom": 3.0, "centre_eV": -3.0, "lower_mark_eV": -4.3, "upper_mark_eV": -1.7}, "O 2p": {"electrons_per_atom": 4.9, "centre_eV": -1.96, "lower_mark_eV": -4.0, "upper_mark_eV": -0.3}}, "shares_within_0.3_eV_of_the_valence_band_top_percent": {"O 2p": 97, "V 3d": 1, "the rest": 2}, "shares_within_0.3_eV_of_the_conduction_band_bottom_percent": {"V 3d": 70, "O 2p": 23, "the rest": 7}, "shares_of_the_highest_filled_state_percent": {"O 2p": 98, "V 3d": 1, "the rest": 1}, "shares_of_the_lowest_empty_state_percent": {"V 3d": 74, "O 2p": 18, "the rest": 9}}, "structure": {"cell": {"a": 8.555, "b": 9.153, "c": 5.3}, "sites": [["Rb", "4a", 0.0053, 0.2122, 0], ["Be", "4a", 0.1934, 0.4138, 0.4826], ["V", "4a", 0.1939, 0.5784, 0.9817], ["O", "4a", 0.0029, 0.4215, 0.4845], ["O", "4a", 0.2417, 0.2488, 0.403], ["O", "4a", 0.2375, 0.0278, 0.7725], ["O", "4a", 0.24, 0.9556, 0.2604]], "relaxed_in": "r²SCAN", "starting_structure": "a guess, made by putting other elements into another crystal's structure, and relaxing or resizing it with learned potentials"}, "ground_state": {"method": "r²SCAN", "program": "our DFT code", "energy_above_hull_meV_per_atom": 8, "magnetic_order": "none"}, "notes_on_the_results": {"notes": ["The highest energy at which Rb 4p holds most of the states is −8.38 eV, and the next band begins 3.75 eV above that.", "The remaining notes are on the crystal's structure and ground state.", "The crystal lies 8 meV per atom above another structure of this formula, one from our own calculations in space group F-43m."]}, "run_times": {"this_property": ["Our DFT code, r²SCAN single point with density of states (28 atoms, 45 k-points, 462-point k-mesh for the density of states): 2.1 min on 16 vCPUs (Intel Xeon)."]}}